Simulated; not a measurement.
{"formula": "Na2PdTe2", "space_group": "Cmc2_1", "property": "orbital make-up of the electronic states", "method": {"name": "r²SCAN+rVV10, with Löwdin's projections of the states", "program": "our DFT code", "known_error": "In our tests on 61 crystals, our DFT code and VASP agreed within 0.05 eV on a centre and 1 point on a share nine times in ten, but another choice of orbitals often changes a share by 10 to 60% of itself, and typically moves a centre by 0.1 eV, or by 0.3 for an early metal's d and 0.7 for a metal's p."}, "notes": ["Our DFT code projects the states on free atoms' orbitals, made orthogonal by Löwdin's method, and our own script averages over energy, so counts and shares are approximate.", "A shell's centre is the mean energy of the middle 80% of its filled states, over all its element's atoms, and its marks are the means around their 10% and 90% points. Its count includes its share of the bonds, so a formally empty shell has one too.", "Energies are from the valence-band top, and states are counted down to −12 eV, or −17 for Te 5s and Te 5p. A shell may have gaps between its marks, so its centre is a mean and needn't be a level. Weight in a distant band can pull a mark far out, and the centre too.", "The shares of the highest filled and the lowest empty state are means over any states that are degenerate with them. Those within 0.3 eV can differ, since a flatter band nearby can outweigh that state.", "The rest of the states lies in shells that aren't named, such as most elements' outer s, or in no orbital, as between the atoms. Most metals' empty p shells aren't projected on, so their neighbours' counts and shares take in part of that weight.", "These states are calculated without spin–orbit coupling, which would split Te 5p.", "The remaining notes are on the crystal's structure and ground state.", "Without spin–orbit coupling, a narrow gap in r²SCAN+rVV10 of a compound of Sb, Te, Hg or Tl can be too wide as well as too narrow."], "values": {"filled_shells": {"Pd 4d": {"electrons_per_atom": 9.3, "centre_eV": -2.63, "lower_mark_eV": -4.3, "upper_mark_eV": -1.2}, "Te 5s": {"electrons_per_atom": 1.8, "centre_eV": -10.89, "lower_mark_eV": -11.6, "upper_mark_eV": -8.5}, "Te 5p": {"electrons_per_atom": 4.7, "centre_eV": -2.3, "lower_mark_eV": -4.3, "upper_mark_eV": -0.6}}, "shares_within_0.3_eV_of_the_valence_band_top_percent": {"Te 5p": 80, "Pd 4d": 18, "the rest": 3}, "shares_within_0.3_eV_of_the_conduction_band_bottom_percent": {"Te 5p": 53, "Pd 4d": 28, "Te 5s": 8, "the rest": 11}, "shares_of_the_highest_filled_state_percent": {"Te 5p": 82, "Pd 4d": 17, "the rest": 1}, "shares_of_the_lowest_empty_state_percent": {"Te 5p": 47, "Pd 4d": 30, "Te 5s": 10, "the rest": 13}}, "structure": {"cell": {"a": 3.951, "b": 11.342, "c": 11.978}, "sites": [["Na", "4a", 0, 0.0579, 0], ["Na", "4a", 0, 0.3259, 0.234], ["Pd", "4a", 0, 0.3617, 0.8844], ["Te", "4a", 0, 0.0513, 0.2619], ["Te", "4a", 0, 0.225, 0.5071]], "relaxed_in": "r²SCAN+rVV10", "starting_structure": "a guess, made by putting other elements into another crystal's structure, and relaxing or resizing it with learned potentials"}, "ground_state": {"method": "r²SCAN+rVV10", "program": "our DFT code", "energy_above_hull_meV_per_atom": 29, "magnetic_order": "none"}, "notes_on_the_results": {"notes": ["The remaining notes are on the crystal's structure and ground state.", "An estimate puts this formula's other structure higher. It rests on a stored DFT result in VASP's r²SCAN+rVV10, shifted by a fit to the scale of our DFT code's r²SCAN+rVV10. Only the shift depends on a structure that a learned potential relaxed."]}, "run_times": {"this_property": ["Our DFT code, r²SCAN+rVV10 single point with density of states (10 atoms, 192 k-points, 1,125-point k-mesh for the density of states): 96 s on 16 vCPUs (Intel Xeon)."]}}